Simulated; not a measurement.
{"formula": "SrThV2O8", "space_group": "I-4m2", "property": "effective masses", "method": {"name": "r²SCAN without spin–orbit coupling or phonons, as the bare bands' conductivity masses, averaged over each edge's carriers at 300 K", "program": "The DFT code and BoltzTraP2 26.3.1"}, "notes": ["A carrier's mass is the harmonic mean over directions.", "The distance to the next band is the least at one k-point, among the states within 0.1 eV of the edge.", "In reality an actinide's 5f bands are much changed by spin–orbit coupling and by correlation, which are left out, so the figures for any edge that is made of them are only a rough guide.", "The remaining notes are on the crystal's structure and ground state.", "In our tests on thirteen oxides of pentavalent V, the gap in r²SCAN was from 13% narrower than the measured one to 30% wider, and more often wider."], "caution": "Some of these results are doubtful; see the notes after them.", "values": {"electron_mass_mₑ": 1.4, "electron_masses_by_direction_mₑ": {"in the ab plane": 1.4, "along c": 1.3}, "electron_density_of_states_mass_mₑ": 1.3, "effective_density_of_conduction_states_at_300_K_per_cm3": 3.9e+19, "conduction_bottom_at": "Γ", "distance_to_the_next_conduction_band_eV": 0.49, "hole_mass_mₑ": 3.7, "hole_masses_by_direction_mₑ": {"in the ab plane": 3.2, "along c": 5.3}, "hole_density_of_states_mass_mₑ": 8.8, "effective_density_of_valence_states_at_300_K_per_cm3": 6.6e+20, "valence_top_at": "Γ", "distance_to_the_next_valence_band_eV": 0.0}, "structure": {"cell": {"a": 7.413, "c": 6.484}, "sites": [["Sr", "2a", 0, 0, 0], ["Th", "2c", 0, 0.5, 0.25], ["V", "2b", 0, 0, 0.5], ["V", "2d", 0, 0.5, 0.75], ["O", "8i", 0.1845, 0, 0.6593], ["O", "8i", 0.3277, 0, 0.0749]], "relaxed_in": "r²SCAN", "starting_structure": "a guess, made by putting other elements into another crystal's structure, and relaxing or resizing it with learned potentials"}, "ground_state": {"method": "r²SCAN", "program": "dft", "energy_above_hull_meV_per_atom": 0, "magnetic_order": "none"}, "notes_on_the_results": {"on_the_method": {"known_error": "We have no test on bands as narrow as its holes', whose masses depend strongly on the functional, and whose real carriers often hop as small polarons."}}, "run_times": {"this_property": ["r²SCAN single point with band energies, 2 runs (12 atoms, 45 k-points): 11 s (bands at 1 k-point) and 16 s (bands at 40 k-points) on 4 vCPUs (Intel Xeon).", "r²SCAN single point with band energies, 4 runs (12 atoms, 45 k-points): from 9 s (bands at 253 k-points) to 39 s (bands at 320 k-points) on 16 vCPUs, summing to 93 s.", "BoltzTraP2, band interpolation and Boltzmann transport (12 atoms, 5 bands, 481 irreducible k-points): 9 s on 4 vCPUs (AMD EPYC).", "Together these used 27 vCPU-minutes."]}}